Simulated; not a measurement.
{"what": "One Ne atom of 25 eV hits a rearranged form of amorphous Si₃N₄ with NH₂ and NH, along the normal, as an ion from a plasma would", "aimed_at": "point 1 of an evenly scattered sequence", "series": "Other records change one of the energy, the projectile, the angle, the aim and the surface.", "method": "Born–Oppenheimer dynamics on r²SCAN forces from plane-wave PAW DFT in VASP, at a cutoff of 400 eV, with the PAW files Si_GW, N_GW_new, H_GW and Ne_GW, the Γ point, Gaussian smearing of 0.08 eV and no dipole correction. Our script moved the atoms by velocity Verlet, with a varying time step. The slab was relaxed in r²SCAN, to forces of 0.04 eV/Å, and starts at rest, with no thermal or zero-point motion. The Ne arrives as a neutral atom with 25 eV far from the surface, and stands for an ion that has been neutralised on its way in. The atoms at the slab's back are on weak springs, with friction and a mass of at least 16 daltons, so that they take up the shock as a deep solid would. Atoms over 6.1 Å to the side of the first contact have a weaker friction, which takes up what would have spread sideways, unless the projectile has touched them or they're off their sites. Spin-polarised states are tried as atoms come loose. They're also tried every 70 steps while a bond is broken. If a trial's state is lower, and the atom or group that gains the moment is loose, that gets the difference back as motion, having been pulled back by too high a state. Otherwise the difference is lost. Whatever comes clear of the slab is taken out of the cell, and its energy is corrected for the rest of its way by calculating it and the slab apart. The run ends 60 fs after the last atom had 1 eV or was on its way out, or at a limit of time or steps. It goes on for up to 510 fs after the hardest collision while a halogen, or a projectile heavier than He, is driven in and most of the energy is potential, since it may then rebound. If a bond has changed, an atom other than H is over 2 Å from its place, or the slab has gained or lost an atom, it's then relaxed with its back held, which is a sudden quench.", "surface": "The slab was cut from a glass that learned NEP potentials quenched from the melt, and that r²SCAN+rVV10 relaxed to zero stress. Its lower part is held, and the cut bonds there are capped with H. The learned PET-MAD-S 1.6 annealed both the glass and the slab's top, and r²SCAN+rVV10 then chose among several forms. This is one patch of 1.2 nm² of one glass, whose sites differ from each other and from other patches'. Its top has tetrahedra that share an edge, which may be unusually reactive. All that, and any count in its name, describes the surface as it was first made. A further search with nothing added, on learned potentials and then in DFT, found a rearranged form, which is the start here. Its energy against the first, in eV a cell, is -0.89 in r²SCAN+rVV10, -1.07 in RPBE and -0.80 in rev-vdW-DF2. Back bonds broken: 3 Si–N. New ones: 2 Si–N. It has 2 more NH and 1 fewer NH₂. Pairs of tetrahedra that share an edge, which may be unusually reactive: 6, against 5 at first. A real surface needn't have this form. For this impact it was repeated sideways, to 2 times the area. The cell is Si₆₂N₉₂H₅₆, over 233 Å², and 10.2 Å thick. Here only 54 atoms count as its back, and the rest are free.", "known_errors": "This is one trajectory, and no yield or mean. The first collision changes smoothly with the aim and the energy, but what leaves and what damage stays can change wholly with a shift of a few tenths of an Å, as a real surface's vibrations would bring. The surface is undamaged, where one under a plasma is soon disordered. The electrons stay in their ground state, so an ion's neutralisation energy and any heating of the electrons are left out. Along the part of its path that lies no more than 1 Å outside the slab, Lindhard and Scharff's formula puts the projectile's loss to them at 3.1 eV (12% of its energy), which is only a rough guide for so slow an atom, and ignores the slab's gap, which should lessen it. The usual cells' sizes and frictions were tested with the learned potential NEP89 and a ZBL repulsion, on 780 impacts of Ar at 25 to 75 eV on 13 surfaces, against cells of about 800 to 1,500 atoms, which for the amorphous ones were wider but no deeper. The projectile's fate was the same in 97%, and the energy that it kept differed by a mean 0.4% of the impact's. Where either cell lost an atom off its top, both lost as many in about 70%. The counts of broken bonds differed by 28% of their mean. This sort of impact hasn't been checked against measurements.", "depths": "Depths count down from the host's top, which is the highest atom of its own elements in the slab at rest, outside any loose molecule, and are negative above that. Bonds are judged by distance.", "first_atoms_near_the_line_of_flight_in_r²SCAN": [{"atom": "N", "depth_Å": 4.2, "off_the_line_by_Å": 1.12, "bonded_to": "3 Si", "its_shortest_bond_Å": 1.69, "Bader_charge_e": -2.3}, {"atom": "Si", "depth_Å": 5.21, "off_the_line_by_Å": 0.41, "bonded_to": "4 N", "its_shortest_bond_Å": 1.74, "Bader_charge_e": 3.04}, {"atom": "N", "depth_Å": 4.34, "off_the_line_by_Å": 1.95, "bonded_to": "3 Si", "its_shortest_bond_Å": 1.72, "Bader_charge_e": -2.29}, {"atom": "N", "depth_Å": 5.55, "off_the_line_by_Å": 1.71, "bonded_to": "3 Si", "its_shortest_bond_Å": 1.75, "Bader_charge_e": -2.29}], "outcome_in_r²SCAN": "The Ne is reflected, and keeps 4.02 eV (16.1% of its energy). Nothing else leaves within 257 fs. No bond is left broken or new.", "the_trajectory_in_r²SCAN": {"fs": 257, "steps": 187, "the_projectile's_greatest_depth_Å": 4.27, "its_closest_approaches_Å": {"H": 1.61, "N": 1.55, "Si": 1.37}, "what_came_clear": [{"what": "Ne", "through": "the top", "clear_after_fs": 149, "kinetic_energy_far_away_eV": 4.02, "degrees_from_the_normal": 40, "turned_by_degrees": 140, "cost_of_the_rest_of_its_way_when_taken_out_eV": 0.01}], "greatest_kinetic_energy_of_one_of_the_slab's_atoms_eV": {"Si": {"in_the_trajectory": 2.9, "from_a_head-on_collision_of_two_free_atoms": 24.33}, "N": {"in_the_trajectory": 5.15, "from_a_head-on_collision_of_two_free_atoms": 24.18}, "H": {"in_the_trajectory": 0.3, "from_a_head-on_collision_of_two_free_atoms": 4.53, "note": "This leaves out the H atoms at the slab's back, which were given a mass of 16 daltons."}}, "where_the_energy_is_at_the_end_eV": {"the_motion_of_all_that_left": 4.02, "the_motion_of_all_that_stayed": 5.46, "potential_energy": 4.55, "taken_up_by_friction": 11.18, "lost_by_the_total's_error": -0.2}, "some_steps": {"columns": ["fs", "the projectile's depth, Å", "its kinetic energy, eV", "its nearest atom, Å", "the slab's kinetic energy, eV", "the potential energy, eV"], "rows": [[0.8, -0.85, 24.99, "H 2.84", 0.0, 0.0], [5.0, -0.2, 24.96, "H 2.46", 0.0, 0.02], [9.3, 0.45, 24.91, "H 2.21", 0.0, 0.08], [13.5, 1.1, 24.81, "H 2.14", 0.01, 0.17], [17.7, 1.75, 24.65, "H 2.28", 0.01, 0.29], [21.9, 2.4, 23.88, "N 2.13", 0.02, 1.03], [26.4, 3.04, 19.95, "N 1.66", 0.35, 4.6], [31.5, 3.66, 13.11, "N 1.62", 3.88, 7.89], [36.5, 4.08, 8.48, "Si 1.37", 6.44, 9.99], [46.9, 4.22, 5.19, "N 1.79", 7.52, 12.19], [73.9, 3.15, 4.23, "N 2.01", 6.8, 12.51], [115.9, 1.48, 3.73, "H 1.73", 8.67, 8.83], [147.4, 0.02, 4.03, "H 3.12", 8.09, 7.15], [187.9, null, null, null, 6.78, 5.89], [228.4, null, null, null, 5.21, 5.87]]}}, "the_hardest_collision": {"about": "The step with the greatest force on the projectile, before anything had left. Its potential energy counts from the slab at rest and the projectile far away, and is a single point in each method on r²SCAN's structures.", "fs": 36.5, "depth_Å": 4.08, "nearest_atom": "Si", "distance_Å": 1.37, "r²SCAN_force_eV_per_Å": 24.8, "the_projectile's_kinetic_energy_eV": 8.48, "potential_energy_eV": {"r²SCAN": 9.98, "r²SCAN+rVV10": 9.85, "PBEsol": 9.78, "RPBE": 10.84, "HSE06": 10.1}, "the_methods'_spread": "1.06 eV, which is 4% of the impact's energy"}, "starting_structure": {"about": "36 atoms at and beneath the first contact, relaxed in r²SCAN. All places are in Cartesian Å, with x and y from the aim, and z from the host's top. The line of flight crosses x = y = 0 at z = 2.73.", "cell": [[-10.136, 10.854, 0.0], [-11.321, -10.854, 0.0], [0.0, 0.0, 24.2]], "r²SCAN_gap_on_these_k-points_eV": 4.22, "atoms": ["H 2.81 3.44 0.73", "H -4.10 -1.17 -0.88", "H 0.13 2.11 -1.05", "H 3.26 -2.44 -1.13", "H 2.00 -3.48 -1.36", "N 1.08 2.17 -1.40", "N -4.95 -1.18 -1.43", "Si 2.14 3.57 -1.51", "N 2.59 -2.79 -1.81", "H 0.64 -5.15 -2.11", "H 2.24 -0.89 -2.41", "H -0.08 3.54 -2.60", "N 3.00 2.65 -2.66", "N -1.04 3.28 -2.77", "Si 1.78 1.47 -2.84", "N 2.47 -0.06 -2.98", "H -0.92 -2.07 -3.08", "Si 3.33 -3.29 -3.30", "N -3.11 1.97 -3.31", "N 4.36 -1.90 -3.72", "Si -2.58 -3.54 -3.79", "Si -1.45 1.96 -3.83", "N -1.50 -2.26 -3.88", "Si 3.82 -0.27 -4.04", "N -3.81 -0.68 -4.13", "N -1.09 0.29 -4.20", "N 1.95 -3.86 -4.32", "N 0.97 1.69 -4.34", "Si -4.18 1.04 -4.34", "Si -2.19 -0.91 -4.63", "Si 0.33 0.25 -5.21", "Si 0.52 3.04 -5.36", "N -1.15 2.70 -5.42", "N 1.17 -1.24 -5.55", "Si 1.42 -2.96 -5.74", "N 0.00 0.63 -6.90"]}, "run_times": ["r²SCAN relaxation in VASP (210 atoms): 3,428 s on 32 vCPUs (Intel Xeon).", "single points of a free atom or molecule in VASP, in several spin states (r²SCAN) (1 atoms): 35 s on 16 vCPUs (AMD EPYC).", "a leg of a r²SCAN trajectory in VASP, 3 runs (211 atoms): 4,130 to 7,720 s each on 32 vCPUs (AMD EPYC, Intel Xeon).", "single points in VASP (r²SCAN, r²SCAN+rVV10, PBEsol, RPBE), 2 runs (210 to 211 atoms): 425 to 598 s each on 32 vCPUs (AMD EPYC, Intel Xeon).", "single points of a free atom or molecule in VASP, in several spin states (r²SCAN, r²SCAN+rVV10, PBEsol, RPBE) (1 atoms): 72 s on 16 vCPUs (AMD EPYC).", "r²SCAN single point in VASP, with Bader's charges by critic2 (210 atoms): 296 s on 32 vCPUs (AMD EPYC).", "single points in VASP (r²SCAN, HSE06), 2 runs (210 to 211 atoms): 1,497 to 1,549 s each on 32 vCPUs (AMD EPYC, Intel Xeon).", "single points of a free atom or molecule in VASP, in several spin states (r²SCAN, HSE06) (1 atoms): 44 s on 16 vCPUs (AMD EPYC)."]}